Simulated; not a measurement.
{"material": "amorphous Si₆₆Al₂₆Ta₈ oxynitride with 35% N", "family": "silicate, aluminate and oxynitride glasses", "design": {"Al": 26, "Mg": 0, "Sr": 0, "La": 0, "Y": 0, "Sc": 0, "Ta": 8, "Ti": 0, "nitrogen": 35}, "nominal_atomic_percent": {"Si": 25.14, "Al": 9.9, "Ta": 3.05, "O": 40.24, "N": 21.67}, "method": "One small cell of this glass, which a learned potential quenched from the melt. r²SCAN in the DFT code relaxed the atoms without spin, in a cell whose volume the potential had set, and HSE06 was run on the result. A gap lies between a cell's highest filled and lowest empty levels at Γ, so tail and defect states count. The formation energy is from the elements' crystals and O₂ and N₂ molecules, with no correction. The quench is many orders of magnitude faster than any real melt's, and the glass has no hydrogen or pores, so a deposited film may be denser or lighter. This composition may crystallise, unmix or lose nitrogen when it is really melted.", "check_against_measurements": "None of these values has been checked against measurements.", "atoms_in_the_cell": {"Al": 8, "N": 16, "O": 31, "Si": 19, "Ta": 2}, "shows_crystalline_order": false, "formation_energy_ev_per_atom": -2.268, "r2scan_gap_ev": 3.218, "hse06_gap_ev": 4.217, "relaxation": {"converged": true, "steps": 6, "energy_change_ev": -0.111, "largest_force_left_ev_per_angstrom": 0.043}, "structure_from_the_learned_potential": {"cubic_cell_side_angstrom": 9.881, "positions_angstrom": {"Al": [[6.414, 1.851, 3.268], [8.363, 7.51, 1.489], [8.462, 3.619, 4.581], [5.715, 8.462, 2.968], [8.154, 2.955, 8.011], [1.518, 3.092, 7.152], [0.559, 0.495, 9.044], [3.054, 8.898, 2.643]], "N": [[7.011, 2.228, 1.56], [0.389, 0.411, 5.135], [0.149, 4.13, 3.606], [7.646, 8.588, 7.93], [1.025, 4.657, 6.106], [8.084, 4.155, 6.445], [8.737, 1.059, 9.53], [2.706, 9.745, 5.901], [5.657, 4.489, 1.75], [5.069, 3.927, 6.341], [8.197, 5.753, 2.066], [0.541, 8.903, 7.873], [2.33, 0.602, 3.095], [2.379, 2.585, 5.245], [3.174, 4.628, 4.052], [6.886, 4.52, 4.246]], "O": [[6.0, 6.805, 3.286], [7.958, 1.929, 4.249], [9.858, 3.643, 8.102], [9.394, 3.427, 1.037], [4.643, 7.983, 9.131], [7.922, 8.588, 5.31], [6.697, 8.151, 1.192], [8.922, 8.643, 2.744], [0.774, 5.605, 1.214], [4.998, 3.164, 9.391], [4.079, 8.413, 4.085], [3.272, 5.618, 1.322], [7.359, 1.498, 7.42], [5.468, 8.879, 6.232], [2.284, 6.81, 9.158], [2.4, 2.877, 1.781], [7.361, 3.869, 9.26], [2.027, 7.829, 1.821], [6.537, 0.072, 3.462], [4.523, 5.541, 8.408], [9.284, 6.387, 7.604], [9.269, 7.73, 0.043], [6.549, 6.459, 6.35], [4.539, 9.09, 1.657], [2.937, 3.43, 8.0], [3.482, 7.359, 6.78], [1.68, 0.733, 0.427], [9.759, 1.329, 2.227], [6.041, 0.245, 9.444], [1.138, 1.379, 7.555], [4.833, 2.562, 3.807]], "Si": [[3.933, 8.572, 5.759], [4.423, 3.964, 8.046], [9.561, 4.728, 2.014], [1.547, 4.146, 4.605], [5.487, 8.821, 0.313], [9.545, 4.917, 7.035], [1.134, 9.831, 6.645], [6.876, 8.072, 6.468], [8.644, 1.983, 1.118], [6.554, 4.874, 5.881], [6.296, 3.443, 0.513], [6.705, 5.433, 2.826], [1.543, 1.432, 1.854], [4.02, 3.375, 5.024], [2.039, 0.938, 4.696], [3.698, 6.918, 8.347], [7.428, 0.342, 8.561], [2.004, 6.556, 0.872], [9.185, 7.846, 8.335]], "Ta": [[8.621, 9.848, 4.092], [3.765, 4.119, 2.249]]}}, "structure_relaxed_by_dft": {"cubic_cell_side_angstrom": 9.881, "positions_angstrom": {"Al": [[6.416, 1.837, 3.275], [8.359, 7.503, 1.487], [8.464, 3.605, 4.585], [5.707, 8.45, 2.957], [8.128, 2.986, 7.987], [1.517, 3.089, 7.161], [0.574, 0.491, 9.057], [3.048, 8.909, 2.624]], "N": [[7.019, 2.232, 1.567], [0.396, 0.434, 5.131], [0.133, 4.128, 3.592], [7.639, 8.578, 7.959], [1.028, 4.628, 6.107], [8.071, 4.154, 6.435], [8.75, 1.003, 9.571], [2.709, 9.749, 5.895], [5.64, 4.478, 1.738], [5.066, 3.926, 6.352], [8.191, 5.746, 2.061], [0.532, 8.904, 7.88], [2.356, 0.618, 3.086], [2.395, 2.587, 5.255], [3.177, 4.607, 4.037], [6.9, 4.525, 4.234]], "O": [[5.975, 6.793, 3.277], [7.95, 1.908, 4.26], [9.84, 3.64, 8.096], [9.393, 3.422, 1.008], [4.649, 7.984, 9.126], [7.942, 8.572, 5.352], [6.7, 8.156, 1.184], [8.902, 8.645, 2.767], [0.793, 5.599, 1.224], [4.992, 3.153, 9.391], [4.065, 8.407, 4.078], [3.293, 5.703, 1.334], [7.389, 1.487, 7.437], [5.478, 8.878, 6.205], [2.284, 6.824, 9.156], [2.4, 2.899, 1.771], [7.351, 3.866, 9.261], [1.985, 7.873, 1.794], [6.549, 0.046, 3.477], [4.51, 5.539, 8.416], [9.27, 6.385, 7.592], [9.296, 7.708, 0.054], [6.548, 6.457, 6.343], [4.548, 9.091, 1.654], [2.927, 3.446, 8.012], [3.474, 7.373, 6.784], [1.716, 0.746, 0.425], [9.784, 1.345, 2.238], [6.042, 0.266, 9.441], [1.139, 1.377, 7.56], [4.846, 2.548, 3.819]], "Si": [[3.929, 8.575, 5.752], [4.41, 3.959, 8.057], [9.559, 4.718, 1.987], [1.533, 4.136, 4.589], [5.497, 8.829, 0.306], [9.542, 4.911, 7.03], [1.126, 9.839, 6.648], [6.864, 8.063, 6.504], [8.659, 1.967, 1.117], [6.55, 4.867, 5.865], [6.294, 3.432, 0.511], [6.693, 5.425, 2.815], [1.561, 1.452, 1.848], [4.034, 3.362, 5.015], [2.046, 0.949, 4.686], [3.7, 6.923, 8.343], [7.445, 0.349, 8.586], [1.993, 6.583, 0.866], [9.189, 7.829, 8.343]], "Ta": [[8.596, 9.827, 4.136], [3.752, 4.17, 2.223]]}}, "run_times": ["a learned potential's quench at 7 K/ps in LAMMPS, 4 melts to a run, 4 runs (399 atoms): 4,236 to 4,315 s each on 4 vCPUs (AMD EPYC).", "a learned potential's quench of 6 small cells in LAMMPS (79 atoms): 242 s on 4 vCPUs (AMD EPYC).", "r²SCAN relaxation, 6 runs (76 to 82 atoms): 21 to 52 s each on 16 vCPUs (AMD EPYC, Intel Xeon).", "r²SCAN single point, 6 runs (76 to 82 atoms): 8 to 11 s each on 16 vCPUs (AMD EPYC, Intel Xeon).", "HSE06 single point, 6 runs (76 to 82 atoms): 16 to 31 s each on 16 vCPUs (AMD EPYC, Intel Xeon)."]}